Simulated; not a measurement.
{"material": "P-3m1 Ge₂Sb₂Te₅(0001) on R-3m RbLuSe₂(0001)", "family": "junctions of semiconductors and insulators", "design": {"substrate": "RbLuSe2", "film": "Ge2Sb2Te5", "fit": 1}, "method": "One abrupt interface between two stoichiometric slabs in vacuum, at 0 K, with the film strained to the substrate. Indices are on the axes of each space group's standard setting. Each crystal was relaxed beforehand in r²SCAN+rVV10 in VASP. The learned potential PET-MAD ranked its faces and endings, and with D3 chose the arrangement, and but for magnetic metals and some other magnets set the film's thinning and inner displacements and each slab's far face, which DFT holds as they are. r²SCAN+rVV10 in our DFT code (PAW, 480 eV, dipole correction) relaxed up to 6 Å on each side of the interface, and the same atoms of each slab alone, for up to three pairs of endings. The values are those of the pair with the highest work of separation less the cost of its two cuts, which is the potential's less what the bare slabs gain in DFT. Band edges are those of the unstrained bulk crystals in HSE06, plus any spin–orbit shift from r²SCAN in VASP, lined up by the atoms' potentials in each slab's middle, and followed to the interface along any field there.", "check_against_measurements": {"summary": "The valence offsets were compared with published measurements on 103 pairs, whatever face was measured, and the conduction offsets on 40, many of them derived from measured gaps. They were 0.91 and 0.93 eV off (root mean square). Half of the valence offsets were within 0.38 eV, but 19 missed by over 1 eV, and the worst by 3.9 eV. Sorted afterwards, those with a face that is said to be made neutral by a partly filled plane, or with a warning of a field, did no better than predicting no change, and those with a gap of over 6 eV were about 1.2 eV off. The work and the dipole are unchecked. About a fifth of the library was added after this comparison: most of its magnets, ordered alloys and semimetals, every crystal of over 24 atoms, and those with Pr, Nd or a noble gas.", "properties": {"valence offset": {"bar": "missed, with a mean error in a change of 0.92 eV, against a bar of 0.35 and 1.76 for predicting no change", "least_change_taken_as_resolved": "0.95 eV"}, "conduction offset": {"bar": "missed, with a mean error in a change of 0.70 eV, against a bar of 0.35 and 1.42 for predicting no change", "least_change_taken_as_resolved": "0.95 eV"}}}, "known_limit": "Where our DFT code holds a lanthanide's 4f shell in the core, it uses pslibrary's PAW files with an added f projector. That projector was set by agreement with VASP, so a repeat in VASP isn't wholly independent.", "warnings": ["Spin–orbit coupling may close or invert Ge₂Sb₂Te₅'s gap, which these edges don't allow for, so they may be out by a few tenths of an eV.", "The 4f electrons of Lu are held in the core, as for a trivalent atom, by pslibrary's PAW files with an added f projector that was set by agreement with VASP.", "Ge₂Sb₂Te₅ is a small ordered cell, which stands for a crystal whose mixed atoms are usually disordered. Its gap and band edges may differ from a random one's by a few tenths of an eV.", "Nothing tests how far the two crystals would react in time, or whether this interface could be grown. Other faces, endings or oxygen contents can give very different values."], "caution": "Some of these results are doubtful; see the notes after them.", "substrate": {"formula": "RbLuSe2", "space_group": "R-3m", "lattice_lengths_A": [4.111, 4.111, 23.668], "face": "(0001)", "cells_in_the_ending": 2, "outer_planes_before_relaxing": "Rb, Se₂ at 2.4 Å", "on_the_relaxed_bare_face": "each element's outermost atom lies at a depth of 0.0 Å for Rb, 2.1 Å for Se and 3.6 Å for Lu", "hse06_gap_eV": 2.65, "r2scan_rvv10_gap_without_spin_orbit_coupling_eV": 2.34, "spin_orbit_coupling_included": true, "bare_ionisation_energy_eV": 1.62, "bare_electron_affinity_eV": -1.04}, "film": {"formula": "Ge2Sb2Te5", "space_group": "P-3m1", "lattice_lengths_A": [4.243, 4.243, 17.33], "face": "(0001)", "cells_in_the_ending": 1, "outer_planes_before_relaxing": "Te, Sb at 1.7 Å", "on_the_relaxed_bare_face": "each element's outermost atom lies at a depth of 0.0 Å for Te, 1.8 Å for Sb and 5.6 Å for Ge", "note": "The lattice lengths are the unstrained crystal's, and the bare levels the strained film's.", "hse06_gap_eV": 0.33, "r2scan_rvv10_gap_without_spin_orbit_coupling_eV": 0.37, "spin_orbit_coupling_included": true, "bare_ionisation_energy_eV": 4.53, "bare_electron_affinity_eV": 4.2}, "fit": "2 cells of Ge₂Sb₂Te₅(0001) on 2 of RbLuSe₂(0001), with [11-20] along [11-20], in 29.3 Å² and 60 atoms; the film is strained by −3.1% and −3.1% in the plane and +3.2% along its normal", "values": {"valence_offset_eV": -0.38, "conduction_offset_eV": -2.7, "work_of_separation_J_per_m2": 0.3, "shortest_distance_across_A": 3.8, "interface_dipole_eV": 2.54, "alignment": "a broken gap (type III), with the lower conduction edge in Ge₂Sb₂Te₅ and the higher valence edge in RbLuSe₂"}, "standard_errors": {"valence_offset_eV": 0.2, "conduction_offset_eV": 0.2, "interface_dipole_eV": 0.2}, "definitions": {"valence_offset_eV": "The film's valence edge less the substrate's.", "conduction_offset_eV": "The film's conduction edge less the substrate's.", "work_of_separation_J_per_m2": "The energy to part the interface into two relaxed slabs, with the film still strained.", "shortest_distance_across_A": "The shortest distance between an atom of the substrate and one of the film.", "interface_dipole_eV": "How far joining raises the film's levels against the substrate's, from where a common vacuum level puts them.", "standard_errors": "Rough allowances for tied endings, a field in a slab, charge in r²SCAN's bands or a semimetal's gap on the k-mesh. They aren't statistical, and leave out the method's own error."}, "search": ["the learned potential PET-MAD, with D3's dispersion, relaxed 32 placings, and has a work of separation of 0.53 J/m² for this one", "RbLuSe₂(0001) is made neutral by a partly filled outer plane, and ends, before relaxing and in 2 cells of its face, in Rb, Se₂ at 2.4 Å", "Ge₂Sb₂Te₅ ends, before relaxing and in one cell of its face, in Te, Sb at 1.7 Å"], "other_endings": [], "bonding": "shortest distance across 3.80 Å (Te–Rb, the film's atom first); contacts within 1.17 times their covalent radii and 0.7 Å of both atoms' shortest: Te–Rb 10.2 per nm² at 3.80–3.88 Å", "structure": {"cell_A": [[-2.055, 3.56, 0.0], [-6.166, -3.56, 0.0], [0.0, 0.0, 71.68]], "symbols": "Rb Se Se Lu Lu Se Se Rb Rb Se Se Lu Lu Se Se Rb Rb Se Se Lu Lu Se Se Rb Te Sb Te Ge Te Ge Te Sb Te Te Sb Te Ge Te Ge Te Sb Te Te Sb Te Ge Te Ge Te Sb Te Te Sb Te Ge Te Ge Te Sb Te", "substrate_atoms": 24, "positions_from_the_learned_potential_A": [[-4.14, -0.01, 6.55], [-6.19, -1.19, 8.68], [-2.04, -1.18, 8.68], [-2.04, 1.2, 10.22], [-4.13, -2.38, 10.22], [-4.11, 0.0, 11.77], [-0.01, -0.0, 11.77], [-4.11, 2.37, 14.13], [-6.17, -1.19, 14.13], [-6.17, 1.19, 16.55], [-2.06, 1.19, 16.55], [-8.22, -0.0, 18.07], [-4.11, -0.0, 18.07], [-4.11, 2.37, 19.6], [-6.17, -1.19, 19.6], [-2.06, 1.19, 22.02], [-6.17, 1.19, 22.02], [-4.12, -0.0, 24.34], [-6.17, -3.56, 24.33], [-6.19, -1.2, 25.92], [-2.05, -1.18, 25.92], [-2.05, 1.2, 27.4], [-4.12, -2.37, 27.4], [-4.11, 0.01, 29.68], [-4.02, 2.42, 65.13], [-4.03, 0.05, 63.36], [-1.97, 1.24, 61.28], [-1.97, -1.14, 59.57], [-4.03, 0.05, 57.8], [-1.97, 1.23, 56.03], [-4.02, 2.42, 54.32], [-4.03, 0.05, 52.23], [-1.97, 1.23, 50.46], [-4.03, 2.42, 47.25], [-4.03, 0.05, 45.49], [-1.97, 1.24, 43.4], [-1.97, -1.14, 41.69], [-4.03, 0.05, 39.92], [-1.97, 1.23, 38.15], [-4.03, 2.42, 36.42], [-4.0, 0.06, 34.37], [-1.96, 1.24, 32.56], [-6.08, -1.14, 65.13], [-6.08, -3.51, 63.36], [-4.03, -2.32, 61.28], [-6.09, -1.14, 59.57], [-8.14, 0.05, 57.8], [-6.08, 1.23, 56.03], [-6.08, -1.14, 54.32], [-8.14, 0.05, 52.23], [-6.08, 1.23, 50.46], [-6.08, -1.14, 47.25], [-6.08, -3.51, 45.49], [-6.08, 1.24, 43.4], [-6.09, -1.14, 41.69], [-8.14, 0.05, 39.92], [-6.08, 1.23, 38.15], [-6.08, -1.14, 36.41], [-8.15, 0.03, 34.36], [-4.04, -2.33, 32.6]], "relaxed_positions_A": [[-4.14, -0.01, 6.55], [-6.19, -1.19, 8.68], [-2.04, -1.18, 8.68], [-2.04, 1.2, 10.22], [-4.13, -2.38, 10.22], [-4.11, 0.0, 11.77], [-0.01, -0.0, 11.77], [-4.11, 2.37, 14.13], [-6.17, -1.19, 14.13], [-6.17, 1.19, 16.55], [-2.06, 1.19, 16.55], [-8.22, 0.0, 18.07], [-4.11, 0.0, 18.07], [-4.11, 2.37, 19.6], [-6.17, -1.19, 19.6], [-2.06, 1.19, 22.02], [-6.17, 1.19, 22.02], [-4.11, 0.0, 24.42], [-6.16, -3.56, 24.41], [-6.18, -1.19, 25.95], [-2.04, -1.18, 25.95], [-2.04, 1.2, 27.46], [-4.13, -2.38, 27.44], [-4.12, -0.0, 29.63], [-4.04, 2.41, 65.16], [-4.04, 0.04, 63.39], [-1.99, 1.23, 61.31], [-1.99, -1.15, 59.61], [-4.04, 0.04, 57.84], [-1.99, 1.22, 56.06], [-4.04, 2.41, 54.35], [-4.04, 0.04, 52.26], [-1.99, 1.22, 50.5], [-4.04, 2.41, 47.28], [-4.05, 0.04, 45.52], [-1.99, 1.22, 43.43], [-1.99, -1.15, 41.72], [-4.04, 0.04, 39.95], [-1.99, 1.22, 38.18], [-4.04, 2.41, 36.43], [-4.0, 0.06, 34.39], [-1.96, 1.24, 32.6], [-6.1, -1.15, 65.16], [-6.1, -3.52, 63.39], [-4.04, -2.33, 61.31], [-6.1, -1.15, 59.61], [-8.15, 0.04, 57.84], [-6.1, 1.22, 56.06], [-6.1, -1.15, 54.35], [-8.16, 0.04, 52.26], [-6.1, 1.22, 50.5], [-6.1, -1.15, 47.28], [-6.1, -3.52, 45.52], [-6.1, 1.22, 43.43], [-6.1, -1.15, 41.72], [-8.15, 0.04, 39.95], [-6.1, 1.22, 38.18], [-6.09, -1.14, 36.43], [-8.15, 0.04, 34.4], [-4.04, -2.33, 32.63]], "largest_force_eV_per_A": 0.011}, "notes_on_the_results": {"warnings": ["Alone, the slab of RbLuSe₂ has states deep in its gap, as a face that isn't fully reconstructed does. Its bare levels, the dipole and the work may therefore be far from a real surface's, and so may the line-up where the crystals hardly bond.", "In r²SCAN's narrower gaps the two crystals' bands overlap, so charge that passes between them may make the offsets too small."]}, "run_times": ["structure search with the learned potential PET-MAD and D3 (60 atoms): 101 s on 16 vCPUs (AMD EPYC).", "r²SCAN+rVV10 potentials and edges of a bulk crystal in our DFT code (4 atoms): 6 s on 16 vCPUs (AMD EPYC).", "HSE06 band edges of a bulk crystal in our DFT code (4 atoms): 39 s on 16 vCPUs (AMD EPYC).", "r²SCAN+rVV10 potentials and edges of a bulk crystal in our DFT code (9 atoms): 9 s on 16 vCPUs (AMD EPYC).", "HSE06 band edges of a bulk crystal in our DFT code (9 atoms): 17 s on 16 vCPUs (AMD EPYC).", "r²SCAN+rVV10 relaxation of a slab in our DFT code, 2 runs (24 to 60 atoms): 106 to 1,333 s each on 16 vCPUs (AMD EPYC, Intel Xeon).", "r²SCAN+rVV10 single point of a slab in our DFT code, 2 runs (24 to 60 atoms): 61 to 947 s each on 16 vCPUs (AMD EPYC).", "r²SCAN+rVV10 relaxation of a slab in our DFT code (36 atoms): 40 s on 16 vCPUs (AMD EPYC).", "r²SCAN+rVV10 single point of a slab in our DFT code (36 atoms): 40 s on 16 vCPUs (AMD EPYC)."]}